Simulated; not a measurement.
{"subject": "Diffusion of Cu along the coincidence interface of Ru(0001) with Si-terminated 3C-SiC(111)", "series": ["Solutes and the host's own atoms diffusing along the coincidence interface of Ru(0001) with Si-terminated 3C-SiC(111), in which the moving element changes", "Diffusion of Cu along interfaces of Ru (hcp), in which the liner or cap changes"], "method": "Plane-wave PAW r²SCAN, at a cutoff of 450 eV, with no spin–orbit coupling, zero-point energy, tunnelling or entropy. The periodic cell has 156 sites and one defect, 9.4 Å from its images. Its size is fixed, as are the atoms at its second interface, 14.8 Å away through the Ru and 10.3 Å on the other side. The perfect crystal's cell has 96 sites, and meshes that are about as dense. A learned potential proposed the defect's forms and the hops between them, some of several atoms at once, from 4.5 Å into the Ru, where heights are negative, to 1.0 Å beyond the interface. The guest wasn't tried on the sites of the SiC or inside that, where it may lie lower. An optimiser of ours then relaxed on r²SCAN's forces the forms that might be lowest, and the forms and saddles of the lowest routes, aiming at 0.03 eV/Å, on 6 k-points and with a Gaussian smearing of 0.25 eV. Those runs had no spin. It passed by those of the host's hops that the potential, corrected by the case's DFT results, put about 0.3 eV or more under their route's top. Hops in which atoms pass from site to site in a ring round the cell were left out. Each relaxed hop was traced from end to end, in steps that move no atom by more than about 1 Å, so a short one may have no points but its ends and its top. No frequencies were calculated. Each energy is a single point on 31 k-points, with a search for lower electronic states, extrapolated from a smearing of 0.15 eV. There the program solves a few k-points and interpolates to the rest, and the search's trials take a coarser mesh. The other methods are such single points on r²SCAN's deciding structures, on 31 k-points, scaled to their own volume of Ru: PBEsol (390 eV, lengths × 0.9954) and RPBE (390 eV, lengths × 1.0116). Lengths, charges and moments are r²SCAN's. A route is a chain of hops that carries Cu on without end, at least partly along the named direction, and its migration barrier is its highest point over that defect's lowest form. A guest and its vacancy or extra atom travel together, within about half the cell's width, so routes on which they part are left out. Each activation energy counts from the lowest state in its own cell, so where the interface binds the mover it can have a higher one than the crystal and still carry more. An activation energy adds the cost of forming that defect from the lowest state of Cu in the same cell, with the host's atoms taken from or given to the perfect crystal.", "known_errors": "In random cases without a gap, a second search, twice as hard and on another potential, changed the easiest direction's value by 0.03 eV on average (2% of the mean value), and by over 0.1 eV in 4 of 32, and the other direction's by 0.02 eV on average (1% of the mean value), and by over 0.1 eV in 3 of 32. In tests, mostly of metals' grain boundaries, a new search in a cell of about twice the area changed the easiest direction's value by 0.15 eV on average (8% of the mean value), and by over 0.1 eV in 7 of 12, and the other direction's by 0.13 eV on average (6% of the mean value), and by over 0.1 eV in 3 of 11. One ordered boundary or interface at 0 K isn't a real one, which is more disordered and has many routes.", "lab_check": "This sort missed its lab check, of activation energies along wires' interfaces. Differences between liners or caps were off by 0.39 eV, or 128% of their measured size. Real liners and caps are often amorphous, and ours are crystals.", "clean_interface": {"method": "r²SCAN", "surface_cells_of_wire_and_partner": [4, 3], "angle_between_their_shortest_lattice_vectors_deg": 30.0, "wire_strain_percent": 0, "partner_principal_strains_percent": [1.4, 1.4], "wire_thickness_A": 14.8, "partner_thickness_A": 10.3, "wire_atoms_in_a_full_layer": 12, "wire_atoms_added_at_the_interface": 0, "wires_outer_layers": [{"atoms": 12, "spacing_from_the_partners_first_layer_A": 2.27}], "pairs_across_the_interface": {"Ru-C": {"shortest_A": 2.71}, "Ru-Si": {"shortest_A": 2.44, "within_3.08_A": {"pairs_per_nm2": 23.7, "mean_A": 2.65}}}, "work_of_separation_J_m2": 4.11, "work_of_parting_one_layer_within_the_wire_J_m2": 5.15, "found_by": "learned potentials' searches over translations and the number of the wire's atoms, with the lowest forms relaxed in r²SCAN. The orientation and termination were chosen, and the interface was kept sharp."}, "doubts": ["Some of these results are doubtful; see the notes after them."], "in_the_perfect_crystal": [{"defect": "Cu on a site", "searched": {"PET-MAD": {"starts": 5, "forms": 1}, "r²SCAN": {"forms": 1}}, "forms": [{"form": "A", "Cu": {"neighbours_A": {"Ru": [2.65, 2.65, 2.65, 2.65, 2.65, 2.65, 2.71, 2.71, 2.71, 2.71, 2.71, 2.71]}, "next_atom_beyond_those_A": 3.78, "Voronoi_volume_A3": 13.6, "from_the_nearest_Ru_site_A": 0.0, "Bader_charge_e": 0.07}, "over_the_lowest_form_eV": {"r²SCAN": 0.0}}], "lowest_form_over_the_lowest_state_of_Cu_here_eV": {"r²SCAN": 0.0, "PBEsol": 0.0, "RPBE": 0.0}}, {"defect": "Cu in place of Ru, with one Ru vacancy", "searched": {"PET-MAD": {"starts": 40, "forms": 9, "paths": 29}, "r²SCAN": {"forms": 6, "paths": 2, "further_tops_looked_at": 2}}, "forms": [{"form": "A", "Cu": {"neighbours_A": {"Ru": [2.62, 2.62, 2.65, 2.67, 2.67, 2.67, 2.67, 2.7, 2.7, 2.72, 2.72]}, "next_atom_beyond_those_A": 3.76, "Voronoi_volume_A3": 14.6, "from_the_nearest_Ru_site_A": 0.03, "Bader_charge_e": 0.06}, "emptiest_Ru_site_before_it_was_emptied": {"neighbours_A": {"Ru": [2.64, 2.64, 2.64, 2.64, 2.64, 2.64, 2.7, 2.7, 2.7, 2.7, 2.7, 2.7]}, "next_atom_beyond_those_A": 3.78, "Voronoi_volume_A3": 13.5}, "nearest_atom_to_that_site_now_A": 2.61, "Cu_to_that_A": 2.62, "over_the_lowest_form_eV": {"r²SCAN": 0.0}}, {"form": "B", "Cu": {"neighbours_A": {"Ru": [2.64, 2.64, 2.64, 2.64, 2.65, 2.65, 2.69, 2.7, 2.71, 2.72, 2.76]}, "next_atom_beyond_those_A": 3.75, "Voronoi_volume_A3": 14.6, "from_the_nearest_Ru_site_A": 0.02, "Bader_charge_e": 0.05}, "emptiest_Ru_site_before_it_was_emptied": {"neighbours_A": {"Ru": [2.64, 2.64, 2.64, 2.64, 2.64, 2.64, 2.7, 2.7, 2.7, 2.7, 2.7, 2.7]}, "next_atom_beyond_those_A": 3.78, "Voronoi_volume_A3": 13.5}, "nearest_atom_to_that_site_now_A": 2.61, "Cu_to_that_A": 2.69, "over_the_lowest_form_eV": {"r²SCAN": 0.03}}], "lowest_form_over_the_lowest_state_of_Cu_here_eV": {"r²SCAN": 2.62, "PBEsol": 2.83, "RPBE": 2.45}, "main_hops": [{"hop": 1, "between_forms": ["A", "A"], "atoms_that_move_A": [["Cu", 2.59]], "Cu_at_the_top": {"neighbours_A": {"Ru": [2.42, 2.42, 2.42, 2.42]}, "next_atom_beyond_those_A": 2.97, "Voronoi_volume_A3": 17.1, "Bader_charge_e": 0.15}, "top_over_its_two_ends_eV": {"r²SCAN": [1.29, 1.29]}, "top_over_the_lowest_form_eV": {"r²SCAN": 1.29}}, {"hop": 2, "between_forms": ["A", "B"], "atoms_that_move_A": [["Ru", 2.6]], "Ru_at_the_top": {"neighbours_A": {"Ru": [2.42, 2.45, 2.46], "Cu": [2.48]}, "next_atom_beyond_those_A": 2.92, "Voronoi_volume_A3": 17.2, "Bader_charge_e": 0.05}, "top_over_its_two_ends_eV": {"r²SCAN": [2.12, 2.09]}, "top_over_the_lowest_form_eV": {"r²SCAN": 2.12}}], "lowest_route_in_any_direction": {"hops_in_a_repeat": 6, "repeat_A": 4.26, "highest_hop": 2, "migration_barrier_eV": {"r²SCAN": 2.12, "PBEsol": 2.18, "RPBE": 1.98}}}, {"defect": "Cu as an interstitial, or on a site beside an interstitial Ru atom", "not_calculated": "The learned potential put this defect's forms, and any routes that it found, over 1 eV above another's."}], "at_the_interface": [{"defect": "Cu on a site", "searched": {"PET-OMAD": {"starts": 20, "forms": 4}, "r²SCAN": {"forms": 2}}, "forms": [{"form": "A", "Cu": {"height_A": -1.11, "neighbours_A": {"Si": [2.41], "Ru": [2.63, 2.64, 2.66, 2.67, 2.7, 2.72, 2.72, 2.74, 2.74]}, "next_atom_beyond_those_A": 3.27, "Voronoi_volume_A3": 14.3, "from_the_nearest_Ru_site_A": 0.07, "Bader_charge_e": -0.04}, "over_the_lowest_form_eV": {"r²SCAN": 0.0}}], "lowest_form_over_the_lowest_state_of_Cu_here_eV": {"r²SCAN": 0.0, "PBEsol": 0.0, "RPBE": 0.0}}, {"defect": "Cu in place of Ru, with one Ru vacancy", "searched": {"PET-OMAD": {"starts": 88, "forms": 58, "paths": 160}, "r²SCAN": {"forms": 8, "paths": 11, "further_tops_looked_at": 3}}, "forms": [{"form": "A", "Cu": {"height_A": -1.11, "neighbours_A": {"Si": [2.4], "Ru": [2.63, 2.63, 2.66, 2.67, 2.67, 2.72, 2.73, 2.73, 2.74]}, "next_atom_beyond_those_A": 3.28, "Voronoi_volume_A3": 14.3, "from_the_nearest_Ru_site_A": 0.07, "Bader_charge_e": -0.05}, "emptiest_Ru_site_before_it_was_emptied": {"height_A": -1.17, "neighbours_A": {"Si": [2.44], "Ru": [2.56, 2.59, 2.61, 2.67, 2.69, 2.69, 2.72, 2.72, 2.75]}, "next_atom_beyond_those_A": 3.34, "Voronoi_volume_A3": 14.2}, "nearest_atom_to_that_site_now_A": 2.43, "Cu_to_that_A": 4.61, "over_the_lowest_form_eV": {"r²SCAN": 0.0}}, {"form": "B", "Cu": {"height_A": -1.11, "neighbours_A": {"Si": [2.39], "Ru": [2.62, 2.64, 2.65, 2.69, 2.71, 2.71, 2.72, 2.73, 2.73]}, "next_atom_beyond_those_A": 3.28, "Voronoi_volume_A3": 14.3, "from_the_nearest_Ru_site_A": 0.06, "Bader_charge_e": -0.05}, "emptiest_Ru_site_before_it_was_emptied": {"height_A": -1.17, "neighbours_A": {"Si": [2.44], "Ru": [2.56, 2.59, 2.61, 2.67, 2.69, 2.69, 2.72, 2.72, 2.75]}, "next_atom_beyond_those_A": 3.34, "Voronoi_volume_A3": 14.2}, "nearest_atom_to_that_site_now_A": 2.42, "Cu_to_that_A": 4.62, "over_the_lowest_form_eV": {"r²SCAN": 0.02}}, {"form": "C", "Cu": {"height_A": -1.12, "neighbours_A": {"Si": [2.37], "Ru": [2.61, 2.61, 2.63, 2.69, 2.69, 2.74, 2.74, 2.75]}, "next_atom_beyond_those_A": 3.27, "Voronoi_volume_A3": 15.5, "from_the_nearest_Ru_site_A": 0.06, "Bader_charge_e": -0.05}, "emptiest_Ru_site_before_it_was_emptied": {"height_A": -1.17, "neighbours_A": {"Si": [2.44], "Ru": [2.56, 2.59, 2.61, 2.67, 2.69, 2.69, 2.72, 2.72, 2.75]}, "next_atom_beyond_those_A": 3.34, "Voronoi_volume_A3": 14.2}, "nearest_atom_to_that_site_now_A": 2.42, "Cu_to_that_A": 2.74, "over_the_lowest_form_eV": {"r²SCAN": 0.08}}, {"form": "D", "Cu": {"height_A": -1.12, "neighbours_A": {"Si": [2.39], "Ru": [2.61, 2.61, 2.64, 2.66, 2.67, 2.72, 2.76, 2.77]}, "next_atom_beyond_those_A": 3.22, "Voronoi_volume_A3": 15.2, "from_the_nearest_Ru_site_A": 0.07, "Bader_charge_e": -0.05}, "emptiest_Ru_site_before_it_was_emptied": {"height_A": -1.17, "neighbours_A": {"Si": [2.44], "Ru": [2.56, 2.59, 2.61, 2.67, 2.69, 2.69, 2.72, 2.72, 2.75]}, "next_atom_beyond_those_A": 3.34, "Voronoi_volume_A3": 14.2}, "nearest_atom_to_that_site_now_A": 2.41, "Cu_to_that_A": 2.68, "over_the_lowest_form_eV": {"r²SCAN": 0.15}}, {"form": "E", "Cu": {"height_A": -1.11, "neighbours_A": {"Si": [2.37], "Ru": [2.59, 2.61, 2.64, 2.68, 2.7, 2.71, 2.73, 2.78]}, "next_atom_beyond_those_A": 3.22, "Voronoi_volume_A3": 15.2, "from_the_nearest_Ru_site_A": 0.06, "Bader_charge_e": -0.06}, "emptiest_Ru_site_before_it_was_emptied": {"height_A": -1.17, "neighbours_A": {"Si": [2.44], "Ru": [2.56, 2.59, 2.61, 2.67, 2.69, 2.69, 2.72, 2.72, 2.75]}, "next_atom_beyond_those_A": 3.34, "Voronoi_volume_A3": 14.2}, "nearest_atom_to_that_site_now_A": 2.42, "Cu_to_that_A": 2.67, "over_the_lowest_form_eV": {"r²SCAN": 0.16}}, {"form": "F", "Cu": {"height_A": -1.09, "neighbours_A": {"Si": [2.42], "Ru": [2.62, 2.64, 2.64, 2.66, 2.67, 2.71, 2.73, 2.73, 2.74]}, "next_atom_beyond_those_A": 3.21, "Voronoi_volume_A3": 14.2, "from_the_nearest_Ru_site_A": 0.11, "Bader_charge_e": 0.0}, "emptiest_Ru_site_before_it_was_emptied": {"height_A": -1.17, "neighbours_A": {"Si": [2.44], "Ru": [2.56, 2.59, 2.61, 2.67, 2.69, 2.69, 2.72, 2.72, 2.75]}, "next_atom_beyond_those_A": 3.34, "Voronoi_volume_A3": 14.2}, "nearest_atom_to_that_site_now_A": 2.43, "Cu_to_that_A": 5.36, "over_the_lowest_form_eV": {"r²SCAN": 0.49}}], "lowest_form_over_the_lowest_state_of_Cu_here_eV": {"r²SCAN": 1.72, "PBEsol": 1.9, "RPBE": 1.66}, "main_hops": [{"hop": 1, "between_forms": ["C", "D"], "atoms_that_move_A": [["Cu", 2.7]], "Cu_at_the_top": {"height_A": -0.93, "neighbours_A": {"Si": [2.38, 2.84], "Ru": [2.43, 2.49, 2.51, 2.94, 2.99], "C": [2.74]}, "next_atom_beyond_those_A": 3.15, "Voronoi_volume_A3": 17.3, "Bader_charge_e": 0.06}, "top_over_its_two_ends_eV": {"r²SCAN": [1.06, 0.99]}, "top_over_the_lowest_form_eV": {"r²SCAN": 1.13}}, {"hop": 2, "between_forms": ["F", "D"], "atoms_that_move_A": [["Ru", 2.67]], "Ru_at_the_top": {"height_A": -0.66, "neighbours_A": {"Si": [2.31, 2.62, 2.81], "C": [2.41], "Ru": [2.46, 2.58, 2.63]}, "next_atom_beyond_those_A": 3.11, "Voronoi_volume_A3": 16.8, "Bader_charge_e": -0.25}, "top_over_its_two_ends_eV": {"r²SCAN": [1.34, 1.68]}, "top_over_the_lowest_form_eV": {"r²SCAN": 1.82}}, {"hop": 3, "between_forms": ["F", "E"], "atoms_that_move_A": [["Ru", 2.79]], "Ru_at_the_top": {"height_A": -0.76, "neighbours_A": {"Si": [2.34, 2.64], "Ru": [2.45, 2.56, 2.57], "C": [2.55]}, "next_atom_beyond_those_A": 2.96, "Voronoi_volume_A3": 17.0, "Bader_charge_e": -0.25}, "top_over_its_two_ends_eV": {"r²SCAN": [1.38, 1.71]}, "top_over_the_lowest_form_eV": {"r²SCAN": 1.87}}], "lowest_route_along_[2-1-10]": {"hops_in_a_repeat": 16, "repeat_A": {"[2-1-10]": 2.7, "[01-10]": 4.68}, "highest_hop": 3, "migration_barrier_eV": {"r²SCAN": 1.87, "PBEsol": 1.83, "RPBE": 1.71}}, "lowest_route_along_[01-10]": {"hops_in_a_repeat": 16, "repeat_A": {"[2-1-10]": 2.7, "[01-10]": 4.68}, "highest_hop": 3, "migration_barrier_eV": {"r²SCAN": 1.87, "PBEsol": 1.83, "RPBE": 1.71}}}, {"defect": "Cu as an interstitial, or on a site beside an interstitial Ru atom", "searched": {"PET-OMAD": {"starts": 109, "forms": 37, "paths": 325}, "r²SCAN": {"forms": 5, "paths": 6, "further_tops_looked_at": 5}}, "forms": [{"form": "A", "Cu": {"height_A": 0.79, "neighbours_A": {"C": [1.97, 2.04, 2.49], "Si": [2.08, 2.19, 2.29], "Ru": [2.46]}, "next_atom_beyond_those_A": 2.56, "Voronoi_volume_A3": 10.2, "from_the_nearest_Ru_site_A": 2.32, "Bader_charge_e": -0.03}, "host_atoms_well_off_their_sites": 1, "over_the_lowest_form_eV": {"r²SCAN": 0.0}}, {"form": "B", "Cu": {"height_A": 0.84, "neighbours_A": {"C": [1.97, 2.02, 2.45], "Si": [2.09, 2.19, 2.28], "Ru": [2.48]}, "next_atom_beyond_those_A": 2.57, "Voronoi_volume_A3": 10.2, "from_the_nearest_Ru_site_A": 2.36, "Bader_charge_e": -0.02}, "host_atoms_well_off_their_sites": 1, "over_the_lowest_form_eV": {"r²SCAN": 0.02}}, {"form": "C", "Cu": {"height_A": 0.17, "neighbours_A": {"C": [1.84], "Si": [2.2, 2.2, 2.2], "Ru": [2.3, 2.3, 2.3]}, "next_atom_beyond_those_A": 3.38, "Voronoi_volume_A3": 10.7, "from_the_nearest_Ru_site_A": 2.05, "Bader_charge_e": -0.32}, "over_the_lowest_form_eV": {"r²SCAN": 0.12}}], "lowest_form_over_the_lowest_state_of_Cu_here_eV": {"r²SCAN": 2.91, "PBEsol": 2.84, "RPBE": 2.72}, "main_hops": [{"hop": 1, "between_forms": ["A", "one that isn't listed"], "atoms_that_move_A": [["Cu", 1.28]], "Cu_at_the_top": {"height_A": 0.47, "neighbours_A": {"C": [1.85], "Si": [2.08, 2.19], "Ru": [2.32, 2.32]}, "next_atom_beyond_those_A": 2.66, "Voronoi_volume_A3": 11.1, "Bader_charge_e": -0.24}, "top_over_the_lowest_form_eV": {"r²SCAN": 0.44}}, {"hop": 2, "between_forms": ["A", "one that isn't listed"], "atoms_that_move_A": [["Cu", 1.69], ["Si", 0.93]], "Cu_at_the_top": {"height_A": 0.47, "neighbours_A": {"C": [1.84], "Si": [2.08, 2.19], "Ru": [2.32, 2.32]}, "next_atom_beyond_those_A": 2.66, "Voronoi_volume_A3": 11.1, "Bader_charge_e": -0.24}, "top_over_the_lowest_form_eV": {"r²SCAN": 0.44}}, {"hop": 3, "between_forms": ["B", "C"], "atoms_that_move_A": [["Cu", 1.72], ["Si", 0.92]], "Cu_at_the_top": {"height_A": 0.53, "neighbours_A": {"C": [1.85], "Si": [2.08, 2.19], "Ru": [2.34, 2.35]}, "next_atom_beyond_those_A": 2.58, "Voronoi_volume_A3": 11.1, "Bader_charge_e": -0.2}, "top_over_its_two_ends_eV": {"r²SCAN": [0.51, 0.42]}, "top_over_the_lowest_form_eV": {"r²SCAN": 0.53}}], "lowest_route_along_[2-1-10]": {"hops_in_a_repeat": 6, "repeat_A": {"[2-1-10]": 5.41, "[01-10]": 0.0}, "highest_hop": 3, "migration_barrier_eV": {"r²SCAN": 0.53, "PBEsol": 0.63, "RPBE": 0.47}}, "lowest_route_along_[01-10]": {"hops_in_a_repeat": 6, "repeat_A": {"[2-1-10]": 2.7, "[01-10]": 4.68}, "highest_hop": 3, "migration_barrier_eV": {"r²SCAN": 0.53, "PBEsol": 0.63, "RPBE": 0.47}}}], "result": {"in the perfect crystal": {"carried_in_r²SCAN_by": "Cu in place of Ru, with one Ru vacancy", "activation_energy_eV": {"r²SCAN": 4.74, "PBEsol": 5.02, "RPBE": 4.43}}, "along [2-1-10]": {"carried_in_r²SCAN_by": "Cu as an interstitial, or on a site beside an interstitial Ru atom", "activation_energy_eV": {"r²SCAN": 3.44, "PBEsol": 3.47, "RPBE": 3.19}}, "along [01-10]": {"carried_in_r²SCAN_by": "Cu as an interstitial, or on a site beside an interstitial Ru atom", "activation_energy_eV": {"r²SCAN": 3.44, "PBEsol": 3.47, "RPBE": 3.19}}, "easiest_top_over_the_lowest_state_in_the_perfect_crystal_eV": {"r²SCAN": 2.71, "PBEsol": 2.69, "RPBE": 2.51}, "easiest_direction_less_the_perfect_crystal_eV": {"r²SCAN": -1.3, "PBEsol": -1.55, "RPBE": -1.24}, "with_the_segregation_energy_counted": {"about": "That difference plus the segregation energy is the change in the activation energy of the flux of Cu, while it's dilute and in equilibrium with the perfect crystal. A strongly bound one soon fills its sites, and then gains less.", "easiest_direction_less_the_perfect_crystal_eV": {"r²SCAN": -2.04, "PBEsol": -2.33, "RPBE": -1.93}, "agreement": "The methods agree on the sign. In r²SCAN, PBEsol and RPBE that flux has a lower activation energy along the interface. They span 0.40 eV, or 17% of the largest."}, "log10_rates": {"about": "The common logarithm of (kT/h) exp(−E/kT), per second, with that activation energy as E. The prefactor is assumed, and entropies and correlation are left out, so it may be off by a few powers of ten.", "at_100_C": {"easiest direction": {"r²SCAN": -33.6, "PBEsol": -34.0, "RPBE": -30.2, "spread": 3.8}, "perfect crystal": {"r²SCAN": -51.1, "PBEsol": -54.9, "RPBE": -46.9, "spread": 8.0}}, "at_400_C": {"easiest direction": {"r²SCAN": -12.6, "PBEsol": -12.8, "RPBE": -10.7, "spread": 2.1}, "perfect crystal": {"r²SCAN": -22.3, "PBEsol": -24.4, "RPBE": -20.0, "spread": 4.4}}}}, "structures": {"of": "Cu as an interstitial, or on a site beside an interstitial Ru atom, at the interface, relaxed in r²SCAN", "cell_A": [[8.1126, 4.6838, 0.0], [-8.1126, 4.6838, 0.0], [0.0, 0.0, 25.0647]], "interface_at_z_A": 12.53, "symbols": "Si Si Si C C C Si Si Si C C C Si Si Si C C C Ru Ru Ru Ru Ru Ru Ru Ru Ru Ru Ru Ru Si Si Si C C C Si Si Si C C C Si Si Si C C C Si Si Si C C C Si Si Si C C C Si Si Si C C C Si Si Si C C C Si Si Si C C C Si Si Si C C C Ru Ru Ru Ru Ru Ru Ru Ru Ru Ru Ru Ru Ru Ru Ru Ru Ru Ru Ru Ru Ru Ru Ru Ru Ru Ru Ru Ru Ru Ru Ru Ru Ru Ru Ru Ru Ru Ru Ru Ru Ru Ru Ru Ru Ru Ru Ru Ru Ru Ru Ru Ru Ru Ru Ru Ru Ru Ru Ru Ru Ru Ru Ru Ru Ru Ru Ru Ru Ru Ru Ru Ru Cu", "lowest_form_A": [[2.74, 1.61, 21.24], [0.05, 0.05, 21.24], [0.04, 3.16, 21.24], [-1.76, 3.17, 21.89], [0.94, 1.61, 21.71], [3.65, 0.05, 21.92], [0.03, 6.3, 21.24], [-2.66, 4.74, 21.24], [-2.66, 7.84, 21.24], [-4.46, 7.85, 21.89], [-1.76, 6.29, 21.71], [0.94, 4.73, 21.92], [5.44, 6.3, 21.24], [2.75, 4.74, 21.24], [2.75, 7.84, 21.24], [0.94, 7.85, 21.89], [3.65, 6.29, 21.71], [6.35, 4.73, 21.92], [-0.41, 3.94, 23.75], [0.94, 1.61, 23.8], [3.64, 1.61, 23.75], [2.3, 3.95, 23.75], [-3.11, 8.63, 23.75], [-1.76, 6.29, 23.8], [0.94, 6.29, 23.75], [-0.4, 8.64, 23.75], [2.3, 8.63, 23.75], [3.65, 6.29, 23.8], [6.34, 6.29, 23.75], [5.0, 8.64, 23.75], [2.91, 1.6, 13.67], [-2.66, 4.67, 13.66], [0.86, 3.49, 13.32], [-1.92, 3.14, 14.38], [1.11, 1.63, 14.27], [3.7, 0.06, 14.39], [3.68, 0.06, 16.25], [-1.73, 3.17, 16.21], [0.99, 1.64, 16.19], [-0.81, 1.62, 16.82], [1.87, 0.08, 16.84], [1.89, 3.18, 16.85], [1.87, 3.17, 18.73], [-0.83, 1.62, 18.72], [1.86, 0.06, 18.73], [0.05, 0.04, 19.34], [0.05, 3.19, 19.34], [2.78, 1.61, 19.34], [0.17, 6.31, 13.68], [-5.25, 9.42, 13.68], [-2.6, 7.9, 13.65], [-4.37, 7.87, 14.38], [-1.7, 6.28, 14.21], [1.1, 4.86, 14.45], [0.99, 4.75, 16.27], [-4.41, 7.87, 16.24], [-1.72, 6.3, 16.17], [-3.51, 6.3, 16.84], [-0.83, 4.74, 16.82], [-0.84, 7.85, 16.83], [-0.85, 7.85, 18.72], [-3.53, 6.3, 18.73], [-0.85, 4.74, 18.72], [-2.65, 4.72, 19.34], [-2.65, 7.88, 19.34], [0.07, 6.29, 19.34], [5.35, 6.27, 13.68], [0.12, 9.29, 13.63], [2.76, 7.93, 13.67], [1.0, 7.86, 14.4], [3.63, 6.32, 14.29], [6.4, 4.75, 14.36], [6.39, 4.75, 16.23], [0.98, 7.87, 16.26], [3.67, 6.31, 16.23], [1.88, 6.31, 16.88], [4.58, 4.76, 16.84], [4.57, 7.86, 16.86], [4.57, 7.85, 18.73], [1.87, 6.3, 18.75], [4.57, 4.75, 18.73], [2.76, 4.72, 19.34], [2.76, 7.88, 19.35], [5.49, 6.3, 19.34], [0.93, 0.03, 0.76], [-0.43, 2.39, 0.76], [2.29, 2.39, 0.76], [3.64, 0.04, 0.77], [-0.43, 3.94, 2.88], [0.92, 1.6, 2.9], [3.62, 1.6, 2.88], [2.27, 3.94, 2.88], [-0.45, 2.38, 5.02], [0.9, 0.03, 5.02], [3.61, 0.03, 5.03], [2.26, 2.38, 5.02], [0.9, 1.59, 7.16], [-0.46, 3.94, 7.16], [2.24, 3.93, 7.17], [3.61, 1.59, 7.16], [-0.46, 2.36, 9.26], [0.88, 0.02, 9.26], [3.59, 0.02, 9.26], [2.25, 2.36, 9.26], [0.89, 1.55, 11.35], [-0.49, 3.89, 11.35], [2.25, 3.93, 11.41], [3.54, 1.57, 11.33], [-1.77, 4.71, 0.76], [-3.13, 7.07, 0.76], [-0.41, 7.08, 0.76], [0.93, 4.72, 0.77], [-3.14, 8.62, 2.88], [-1.78, 6.28, 2.9], [0.92, 6.28, 2.88], [-0.43, 8.62, 2.88], [-3.15, 7.06, 5.02], [-1.8, 4.71, 5.02], [0.91, 4.71, 5.03], [-0.44, 7.06, 5.02], [-1.81, 6.27, 7.16], [-3.17, 8.61, 7.16], [-0.46, 8.6, 7.16], [0.9, 6.27, 7.16], [-3.16, 7.05, 9.29], [-1.83, 4.72, 9.28], [0.88, 4.7, 9.3], [-0.47, 7.04, 9.28], [-1.83, 6.27, 11.46], [-3.15, 8.58, 11.35], [-0.45, 8.62, 11.34], [0.84, 6.28, 11.34], [3.64, 4.72, 0.76], [2.27, 7.07, 0.76], [5.0, 7.08, 0.76], [6.34, 4.73, 0.77], [2.27, 8.62, 2.88], [3.62, 6.28, 2.9], [6.33, 6.28, 2.88], [4.98, 8.63, 2.88], [2.25, 7.06, 5.02], [3.61, 4.71, 5.01], [6.32, 4.71, 5.03], [4.97, 7.06, 5.02], [3.59, 6.27, 7.16], [2.24, 8.61, 7.16], [4.95, 8.62, 7.15], [6.31, 6.27, 7.16], [2.24, 7.04, 9.28], [3.59, 4.72, 9.26], [6.28, 4.7, 9.26], [4.92, 7.05, 9.25], [3.57, 6.28, 11.42], [2.26, 8.57, 11.35], [4.94, 8.64, 11.34], [6.18, 6.25, 11.29], [-0.65, 2.06, 13.33]], "top_of_the_easiest_route_A": [[2.74, 1.61, 21.24], [0.05, 0.05, 21.24], [0.04, 3.16, 21.24], [-1.76, 3.17, 21.89], [0.94, 1.61, 21.71], [3.65, 0.05, 21.92], [0.03, 6.3, 21.24], [-2.66, 4.74, 21.24], [-2.66, 7.84, 21.24], [-4.46, 7.85, 21.89], [-1.76, 6.29, 21.71], [0.94, 4.73, 21.92], [5.44, 6.3, 21.24], [2.75, 4.74, 21.24], [2.75, 7.84, 21.24], [0.94, 7.85, 21.89], [3.65, 6.29, 21.71], [6.35, 4.73, 21.92], [-0.41, 3.94, 23.75], [0.94, 1.61, 23.8], [3.64, 1.61, 23.75], [2.3, 3.95, 23.75], [-3.11, 8.63, 23.75], [-1.76, 6.29, 23.8], [0.94, 6.29, 23.75], [-0.4, 8.64, 23.75], [2.3, 8.63, 23.75], [3.65, 6.29, 23.8], [6.34, 6.29, 23.75], [5.0, 8.64, 23.75], [2.9, 1.62, 13.67], [-2.64, 4.7, 13.66], [0.05, 3.17, 13.65], [-1.74, 3.19, 14.39], [1.07, 1.57, 14.24], [3.72, 0.03, 14.4], [3.68, 0.04, 16.25], [-1.74, 3.16, 16.25], [0.97, 1.57, 16.18], [-0.82, 1.6, 16.84], [1.87, 0.04, 16.84], [1.85, 3.13, 16.84], [1.84, 3.15, 18.73], [-0.84, 1.6, 18.73], [1.85, 0.04, 18.73], [0.04, 0.03, 19.34], [0.04, 3.18, 19.34], [2.77, 1.6, 19.34], [0.14, 6.26, 13.67], [-5.39, 9.34, 13.66], [-2.72, 7.9, 13.7], [-4.46, 7.84, 14.4], [-1.72, 6.32, 14.22], [0.95, 4.69, 14.38], [0.95, 4.71, 16.24], [-4.46, 7.84, 16.26], [-1.74, 6.29, 16.18], [-3.53, 6.29, 16.84], [-0.85, 4.74, 16.84], [-0.84, 7.84, 16.84], [-0.85, 7.84, 18.73], [-3.54, 6.29, 18.73], [-0.86, 4.73, 18.73], [-2.67, 4.71, 19.34], [-2.66, 7.86, 19.35], [0.06, 6.28, 19.35], [5.38, 6.38, 13.78], [0.91, 9.18, 13.36], [2.86, 7.84, 13.69], [1.08, 7.73, 14.43], [3.62, 6.26, 14.29], [6.07, 4.74, 14.5], [6.36, 4.72, 16.28], [0.98, 7.83, 16.26], [3.65, 6.27, 16.23], [1.86, 6.26, 16.87], [4.54, 4.72, 16.88], [4.56, 7.82, 16.85], [4.56, 7.84, 18.73], [1.86, 6.28, 18.74], [4.54, 4.73, 18.75], [2.74, 4.7, 19.35], [2.75, 7.86, 19.34], [5.48, 6.28, 19.34], [0.94, 0.04, 0.76], [-0.42, 2.4, 0.76], [2.3, 2.4, 0.76], [3.64, 0.05, 0.76], [-0.42, 3.96, 2.88], [0.93, 1.62, 2.89], [3.64, 1.62, 2.88], [2.29, 3.96, 2.88], [-0.43, 2.41, 5.01], [0.93, 0.06, 5.01], [3.63, 0.06, 5.02], [2.28, 2.4, 5.01], [0.92, 1.63, 7.14], [-0.44, 3.98, 7.15], [2.28, 3.96, 7.15], [3.64, 1.63, 7.15], [-0.42, 2.42, 9.26], [0.93, 0.08, 9.24], [3.62, 0.08, 9.26], [2.28, 2.41, 9.24], [0.89, 1.66, 11.38], [-0.41, 3.94, 11.34], [2.31, 4.0, 11.34], [3.57, 1.65, 11.34], [-1.76, 4.72, 0.76], [-3.13, 7.08, 0.76], [-0.4, 7.08, 0.76], [0.94, 4.73, 0.76], [-3.12, 8.64, 2.88], [-1.77, 6.3, 2.89], [0.93, 6.3, 2.88], [-0.42, 8.64, 2.88], [-3.13, 7.09, 5.01], [-1.78, 4.74, 5.01], [0.93, 4.74, 5.02], [-0.42, 7.08, 5.02], [-1.79, 6.31, 7.15], [-3.14, 8.65, 7.15], [-0.43, 8.65, 7.15], [0.93, 6.31, 7.14], [-3.12, 7.1, 9.28], [-1.8, 4.76, 9.27], [0.92, 4.75, 9.26], [-0.43, 7.06, 9.24], [-1.78, 6.31, 11.42], [-3.09, 8.63, 11.35], [-0.37, 8.6, 11.22], [0.87, 6.3, 11.33], [3.65, 4.72, 0.76], [2.28, 7.08, 0.76], [5.0, 7.08, 0.76], [6.35, 4.74, 0.77], [2.29, 8.64, 2.88], [3.64, 6.3, 2.89], [6.34, 6.3, 2.88], [4.99, 8.64, 2.88], [2.28, 7.09, 5.01], [3.63, 4.74, 5.01], [6.34, 4.74, 5.03], [4.99, 7.09, 5.01], [3.62, 6.3, 7.14], [2.28, 8.65, 7.15], [4.98, 8.66, 7.15], [6.34, 6.32, 7.14], [2.28, 7.09, 9.27], [3.63, 4.76, 9.27], [6.32, 4.76, 9.24], [4.93, 7.11, 9.21], [3.62, 6.32, 11.41], [2.3, 8.64, 11.42], [5.0, 8.69, 11.34], [6.23, 6.42, 11.24], [-1.0, 0.56, 13.06]]}, "notes_on_the_results": {"doubts": ["For Cu as an interstitial, or on a site beside an interstitial Ru atom, at the interface: the host can rebuild around it into a structure that is 0.44 eV lower in r²SCAN, at the relaxations' settings. That was set aside, so its forms here are only metastable, and a route through rebuilt ones might have a lower top."]}, "run_times": ["search for forms and paths on the learned potential PET-OMAD, 17 runs (155 to 157 atoms): 2 to 668 s each on 8 vCPUs (AMD EPYC, Intel Xeon).", "search for forms and paths on the learned potential PET-OMAD, 2 runs (155 to 157 atoms): 818 to 1,598 s each on 16 vCPUs (AMD EPYC).", "r²SCAN relaxations of forms, paths and saddles in the DFT code, 46 runs (95 to 157 atoms): 133 to 4,738 s each on 8 vCPUs (AMD EPYC, AMD EPYC 9755, Intel Xeon, Intel Xeon 6975P-C).", "r²SCAN single point, with a search for lower electronic states, in the DFT code, 7 runs (156 to 157 atoms): 46 to 57 s each on one H100.", "PBEsol stresses of the perfect crystal, for its lattice, in the DFT code (2 atoms): 13 s on 16 vCPUs (AMD EPYC).", "PBEsol single point, with a search for lower electronic states, in the DFT code, 8 runs (155 to 157 atoms): 23 to 42 s each on one H100.", "RPBE stresses of the perfect crystal, for its lattice, in the DFT code (2 atoms): 13 s on 16 vCPUs (AMD EPYC).", "RPBE single point, with a search for lower electronic states, in the DFT code, 8 runs (155 to 157 atoms): 24 to 49 s each on one H100.", "r²SCAN single point, with a search for lower electronic states, in the DFT code, 9 runs (155 atoms): 569 to 1,332 s each on 16 vCPUs (AMD EPYC, Intel Xeon, Intel Xeon 6975P-C).", "r²SCAN single point, with a search for lower electronic states, in the DFT code (156 atoms): 41 s on one H200.", "PBEsol single point, with a search for lower electronic states, in the DFT code (156 atoms): 254 s on 16 vCPUs (AMD EPYC).", "RPBE single point, with a search for lower electronic states, in the DFT code (156 atoms): 266 s on 16 vCPUs (AMD EPYC).", "search for forms and paths on the learned potential PET-MAD, 7 runs (95 to 97 atoms): 2 to 3,589 s each on 8 vCPUs (AMD EPYC, Intel Xeon).", "r²SCAN single point, with a search for lower electronic states, in the DFT code, 6 runs (95 to 96 atoms): 554 to 676 s each on 8 vCPUs (AMD EPYC).", "PBEsol single point, with a search for lower electronic states, in the DFT code, 5 runs (95 to 96 atoms): 264 to 873 s each on 8 vCPUs (AMD EPYC, Intel Xeon).", "RPBE single point, with a search for lower electronic states, in the DFT code, 5 runs (95 to 96 atoms): 291 to 728 s each on 8 vCPUs (AMD EPYC, Intel Xeon)."]}